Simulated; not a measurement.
{"property": "local vibrational modes of a defect", "host": "hexagonal La₂O₃", "formula": "La2O3", "defect": "Al on a site of La paired with Y on a site of La", "symbol": "Al_La–Y_La", "charge": "0", "space_group_of_the_host": "P-3m1", "series": ["Local modes of Al on a site of La paired with another defect, in hexagonal La₂O₃", "Local modes of Al_La–Y_La in hexagonal La₂O₃, by charge", "Local modes of Al_La–Y_La(0) across hosts"], "method": "Every value is calculated by DFT, and not measured, in the plane-wave PAW program VASP 6.6.1, and is in the meta-GGA r²SCAN unless it's under another method's name. The cell has 70 sites, on the lattice of r²SCAN in our DFT code, with one mean-value k-point, a cutoff of 500 eV and the PAW files Al, La_GW, O_GW_new and Y_sv. Each run began with a rough one in PBEsol. The form and spin that it starts from were the lowest at this charge in HSE06, in a search of many sites, shapes and spins in our DFT code, on an earlier build, in which this charge is stable for some Fermi levels. That leaves out states whose carrier spreads into the host's bands. Such a search misses a lower form in about 4% of cases. r²SCAN relaxed that start, and moved the light atom (Al#1) by ±0.02 Å along three axes. The other force constants began as the perfect supercell's in r²SCAN, with guessed springs for new bonds. Those that a local mode needs were then calculated, by further moves along it, until at least 95% of it lay along calculated moves. That analysis is by our own code. To compare methods, the screened hybrid HSE06 and the GGAs PBEsol and RPBE were each set to relax the defect in that cell, and to move it there along the highest of those modes, up to three (only the highest of a degenerate set), allowing for a small change in their shape. All keep that one lattice. Each method's own would change its values. There is no dispersion term, spin–orbit coupling, temperature or zero-point expansion of the lattice.", "lab_check": "For modes of heavier atoms, r²SCAN passed a check against 45 measured lines in semiconductors, with none in an oxide. It found no mode for one. Its harmonic values of the rest were 2.0% off on average and 9% at worst, and its changes between defects in one host were 8% off, with the right sign in 269 of the 270 that were over 3%. HSE06 was about 2% off, and PBEsol and RPBE 3 to 4% too low. Over both H and heavier atoms, 45 isotope shifts were 4.6% off. Most of the measured lines were read in abstracts, reviews and tables, and no mode in a gap of the host's bands was among them.", "known_error": "In 95 defects in oxides, nitrides and other crystals with wide gaps, a cell of about twice this size changed local modes by 0.5% on average and 2.6% at most, but for one that relaxed otherwise. A 2×2×2 k-mesh changed those of about 120 defects by 0.2% on average and 3% at most. Harder PAW files at 950 eV changed 115 defects' modes by 0.5% on average and 7% at most. Moving every atom changed three defects' by at most 0.2%. A mode near a band's edge can count as local in one cell and not in another, and one can be missed if it's weakly localised, above all in a gap, or if it lies mostly on a displaced neighbour. Under 1,000 cm⁻¹ HSE06's values, which come from its forces, are now and then rough. ", "definitions": "A local mode here lies outside the perfect crystal's phonon bands (over 1% above their top, or in a gap and 2.5% clear of them), and has at least 30% of its kinetic energy on the light atoms and their neighbours. The defect's other atoms may have modes of their own, which are given apart, and only where they were calculated and lie over 2% above the bands. The point group is that of the atoms within about 3 Å of the defect, to 0.05 Å. Modes that it makes degenerate are given as one, at their mean, since the cell's shape and its k-points can split them, and can lower the point group too. Wavenumbers are harmonic unless they're called anharmonic, and are for each element's commonest isotope. Whether a mode shows in infrared absorption or Raman scattering isn't calculated. A light atom's force constants and own wavenumbers are with every other atom held, along its three principal axes, and aren't lines of a spectrum. Its quartiles are those of the wavenumbers among which its kinetic energy along that axis is shared once all atoms move. Inside the host's bands these are rough, since they rest mostly on the perfect crystal's force constants, and are no sharp lines. A small v is a vacancy.", "structure_in_r²SCAN": {"shape": "One Al lies 0.76 Å from a 7-fold site of La, with 4 O at 1.78 to 1.81 Å. One Y lies on a 7-fold site of La, with 6 O at 2.23 to 2.46 Å. Those two atoms are 3.44 Å apart. Of the host's other atoms, these have drawn together: La–O from 3.68 to 3.08 Å.", "point_group": "C1, but within 0.15 Å of Cs", "atoms_Å": {"Al#1": "0.000 0.000 0.000", "O#2": "1.476 0.808 0.584", "O#3": "0.137 0.098 -1.792", "O#4": "-0.072 -1.799 0.116", "O#5": "-1.585 0.858 0.130", "Y#6": "1.969 1.120 -2.594"}, "largest_force_left_eV/Å": 0.006}, "electrons_in_r²SCAN": {"net_spin_μB": 0, "least_gap_within_one_spin_at_the_k_point_eV": 4.18, "energies_of_other_net_spins_above_it_unrelaxed_eV": {"2 μB": 4.28}}, "top_of_the_host's_phonon_bands_in_r²SCAN": "552 cm⁻¹, from the force constants of a perfect cell of 120 sites. Those lack the long-range field of the longest longitudinal optical waves, which may lie higher, or in a gap. Without that field a gap among the optical bands can also close, and a mode in it then isn't listed.", "local_modes": [{"r²SCAN_wavenumber_cm⁻¹": 692, "degeneracy": 1, "lies": "25% above the host's phonon bands", "motion": "It mainly stretches O#2–Al#1.", "shares_of_its_kinetic_energy": {"Al#1": 0.43, "O#2": 0.39, "O#4": 0.04, "O#3": 0.04, "O#5": 0.04}, "moves_for_a_longest_of_1": {"Al#1": "-0.63 -0.36 -0.35", "O#2": "0.81 0.47 0.35", "O#3": "-0.04 -0.03 0.31", "O#4": "0.07 0.33 -0.03", "O#5": "0.30 -0.09 -0.02"}, "changes_of_bonds_with_those_moves": {"Al#1–O#2": 1.8, "Al#1–O#3": -0.59, "Al#1–O#4": -0.7, "Al#1–O#5": -0.66}, "direction_of_Al#1's_move": "65° from the c axis", "isotopes_in_r²SCAN": [{"change": "¹⁸O in place of ¹⁶O at O#2", "wavenumber_cm⁻¹": 686, "shift_cm⁻¹": -6.8}], "by_method_cm⁻¹": {"r²SCAN": 692, "HSE06": 694, "PBEsol": 669, "RPBE": 671}, "methods'_range_as_%_of_their_mean": 3.8}, {"r²SCAN_wavenumber_cm⁻¹": 680, "degeneracy": 1, "lies": "23% above the host's phonon bands", "motion": "It's mostly a motion of other atoms, with under a tenth of its kinetic energy on Al#1.", "shares_of_its_kinetic_energy": {"O#3": 0.56, "O#2": 0.16, "Al#1": 0.1, "O#4": 0.08, "O#5": 0.07}, "moves_for_a_longest_of_1": {"Al#1": "-0.13 -0.07 0.29", "O#2": "0.44 0.26 0.17", "O#3": "0.22 0.13 -0.97", "O#4": "-0.02 -0.38 0.06", "O#5": "-0.31 0.17 0.06"}, "changes_of_bonds_with_those_moves": {"Al#1–O#2": 0.59, "Al#1–O#3": 1.29, "Al#1–O#4": 0.29, "Al#1–O#5": 0.25}, "isotopes_in_r²SCAN": [{"change": "¹⁸O in place of ¹⁶O at O#3", "wavenumber_cm⁻¹": 660, "shift_cm⁻¹": -20.6}], "by_method_cm⁻¹": {"r²SCAN": 680, "HSE06": 685, "PBEsol": 657, "RPBE": 658}, "methods'_range_as_%_of_their_mean": 4.2}, {"r²SCAN_wavenumber_cm⁻¹": 654, "degeneracy": 1, "lies": "19% above the host's phonon bands", "shares_of_its_kinetic_energy": {"Al#1": 0.41, "O#4": 0.29, "O#5": 0.24}, "moves_for_a_longest_of_1": {"Al#1": "-0.44 0.81 -0.04", "O#2": "0.07 -0.06 0.02", "O#3": "-0.01 -0.02 0.06", "O#4": "-0.02 -0.99 0.14", "O#5": "0.77 -0.46 -0.14"}, "changes_of_bonds_with_those_moves": {"Al#1–O#3": -0.11, "Al#1–O#4": 1.78, "Al#1–O#5": -1.67}, "direction_of_Al#1's_move": "87° from the c axis", "by_method_cm⁻¹": {"r²SCAN": 654, "HSE06": 653, "PBEsol": 630, "RPBE": 637}, "methods'_range_as_%_of_their_mean": 3.9}, {"r²SCAN_wavenumber_cm⁻¹": 622, "degeneracy": 1, "lies": "13% above the host's phonon bands", "shares_of_its_kinetic_energy": {"O#5": 0.28, "Al#1": 0.23, "O#4": 0.22, "O#3": 0.08, "O#2": 0.07}, "moves_for_a_longest_of_1": {"Al#1": "0.34 0.13 -0.59", "O#2": "0.37 0.22 0.24", "O#3": "-0.19 -0.10 0.49", "O#4": "-0.11 -0.86 0.20", "O#5": "-0.89 0.40 0.22"}, "changes_of_bonds_with_those_moves": {"Al#1–O#2": 0.34, "Al#1–O#3": -1.13, "Al#1–O#4": 1.06, "Al#1–O#5": 1.26}, "direction_of_Al#1's_move": "31° from the c axis"}], "light_atoms_in_r²SCAN": [{"atom": "Al#1", "neighbours_Å": {"O#2": 1.781, "O#3": 1.8, "O#4": 1.804, "O#5": 1.806}, "principal_axes": [{"axis": "0.79 0.44 0.44", "force_constant_eV/Å²": 27.1, "own_wavenumber_cm⁻¹": 523, "quartiles_cm⁻¹": [290, 480, 690]}, {"axis": "0.48 -0.88 0.00", "force_constant_eV/Å²": 23.8, "own_wavenumber_cm⁻¹": 489, "quartiles_cm⁻¹": [270, 410, 650]}, {"axis": "0.38 0.21 -0.90", "force_constant_eV/Å²": 20.5, "own_wavenumber_cm⁻¹": 455, "quartiles_cm⁻¹": [270, 420, 620]}]}], "bonds_by_method_Å": {"mean from Al#1 to O#2, O#3, O#4 and O#5": {"r²SCAN": 1.798, "HSE06": 1.797, "PBEsol": 1.81, "RPBE": 1.811}}, "host_crystal": {"primitive_cell_Å": ["3.9352 0.0000 0.0000", "-1.9676 3.4080 0.0000", "0.0000 0.0000 6.1270"], "supercell_matrices": {"70 sites": [[2, -1, 0], [-1, -3, -1], [1, 3, -1]]}}, "run_times": ["r²SCAN relaxation, force constants and local modes, in VASP, in the small cell (70 atoms): 10,460 s on 16 vCPUs (AMD EPYC).", "HSE06 relaxation and displacements, in VASP, in the small cell (70 atoms): 10,651 s on 32 vCPUs (AMD EPYC).", "PBEsol relaxation and displacements, in VASP, in the small cell (70 atoms): 3,505 s on 16 vCPUs (AMD EPYC).", "RPBE relaxation and displacements, in VASP, in the small cell (70 atoms): 2,370 s on 16 vCPUs (AMD EPYC).", "r²SCAN single point at another spin, in VASP, in the small cell (70 atoms): 526 s on 16 vCPUs (Intel Xeon)."]}